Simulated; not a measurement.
{"material": "P3₁21 Se(10-10) on Pmn2₁ Cu₂CdGeS₄(110)", "family": "junctions of semiconductors and insulators", "design": {"substrate": "Cu2CdGeS4", "film": "Se", "fit": 1}, "method": "One abrupt interface between two stoichiometric slabs in vacuum, at 0 K, with the film strained to the substrate. Indices are on the axes of each space group's standard setting. Each crystal was relaxed beforehand in r²SCAN+rVV10 in VASP. The learned potential PET-MAD ranked its faces and endings, and with D3 chose the arrangement, and but for magnetic metals and some other magnets set the film's thinning and inner displacements and each slab's far face, which DFT holds as they are. r²SCAN+rVV10 in our DFT code (PAW, 480 eV, dipole correction) relaxed up to 6 Å on each side of the interface, and the same atoms of each slab alone, for up to three pairs of endings. The values are those of the pair with the highest work of separation less the cost of its two cuts, which is the potential's less what the bare slabs gain in DFT. Band edges are those of the unstrained bulk crystals in HSE06, plus any spin–orbit shift from r²SCAN in VASP, lined up by the atoms' potentials in each slab's middle, and followed to the interface along any field there.", "check_against_measurements": {"summary": "The valence offsets were compared with published measurements on 103 pairs, whatever face was measured, and the conduction offsets on 40, many of them derived from measured gaps. They were 0.91 and 0.93 eV off (root mean square). Half of the valence offsets were within 0.38 eV, but 19 missed by over 1 eV, and the worst by 3.9 eV. Sorted afterwards, those with a face that is said to be made neutral by a partly filled plane, or with a warning of a field, did no better than predicting no change, and those with a gap of over 6 eV were about 1.2 eV off. The work and the dipole are unchecked. About a fifth of the library was added after this comparison: most of its magnets, ordered alloys and semimetals, every crystal of over 24 atoms, and those with Pr, Nd or a noble gas.", "properties": {"valence offset": {"bar": "missed, with a mean error in a change of 0.92 eV, against a bar of 0.35 and 1.76 for predicting no change", "least_change_taken_as_resolved": "0.95 eV"}, "conduction offset": {"bar": "missed, with a mean error in a change of 0.70 eV, against a bar of 0.35 and 1.42 for predicting no change", "least_change_taken_as_resolved": "0.95 eV"}}}, "warnings": ["Nothing tests how far the two crystals would react in time, or whether this interface could be grown. Other faces, endings or oxygen contents can give very different values."], "substrate": {"formula": "Cu2CdGeS4", "space_group": "Pmn2_1", "lattice_lengths_A": [7.665, 6.509, 6.278], "face": "(110)", "cells_in_the_ending": 1, "outer_planes_before_relaxing": "CdS, CuS at 0.4 Å, CuS at 1.3 Å, GeS at 1.7 Å", "on_the_relaxed_bare_face": "each element's outermost atom lies at a depth of 0.0 Å for S, 0.6 Å for Cd, 1.0 Å for Cu and 1.7 Å for Ge", "hse06_gap_eV": 1.7, "r2scan_rvv10_gap_without_spin_orbit_coupling_eV": 0.82, "spin_orbit_coupling_included": true, "bare_ionisation_energy_eV": 5.58, "bare_electron_affinity_eV": 3.88}, "film": {"formula": "Se", "space_group": "P3_121", "lattice_lengths_A": [4.312, 4.312, 5.031], "face": "(10-10)", "cells_in_the_ending": 1, "outer_planes_before_relaxing": "Se, Se at 0.9 Å, Se at 1.7 Å", "note": "The lattice lengths are the unstrained crystal's, and the bare levels the strained film's.", "hse06_gap_eV": 1.57, "r2scan_rvv10_gap_without_spin_orbit_coupling_eV": 1.09, "spin_orbit_coupling_included": true, "bare_ionisation_energy_eV": 5.39, "bare_electron_affinity_eV": 3.82}, "fit": "6 cells of Se(10-10) on 2 of Cu₂CdGeS₄(110), with [0001] along [1-10], in 126.3 Å² and 268 atoms; the film is strained by −0.1% and −2.9% in the plane and +2.2% along its normal", "values": {"valence_offset_eV": -0.27, "conduction_offset_eV": -0.39, "work_of_separation_J_per_m2": 0.27, "shortest_distance_across_A": 2.8, "interface_dipole_eV": -0.45, "alignment": "staggered (type II), with the lower conduction edge in Se and the higher valence edge in Cu₂CdGeS₄"}, "standard_errors": {}, "definitions": {"valence_offset_eV": "The film's valence edge less the substrate's.", "conduction_offset_eV": "The film's conduction edge less the substrate's.", "work_of_separation_J_per_m2": "The energy to part the interface into two relaxed slabs, with the film still strained.", "shortest_distance_across_A": "The shortest distance between an atom of the substrate and one of the film.", "interface_dipole_eV": "How far joining raises the film's levels against the substrate's, from where a common vacuum level puts them."}, "search": ["the learned potential PET-MAD, with D3's dispersion, relaxed 32 placings, and has a work of separation of 0.30 J/m² for this one", "Cu₂CdGeS₄ ends, before relaxing and in one cell of its face, in CdS, CuS at 0.4 Å, CuS at 1.3 Å, GeS at 1.7 Å", "Se ends, before relaxing and in one cell of its face, in Se, Se at 0.9 Å, Se at 1.7 Å", "Se is chiral, and the search may have laid it in either hand"], "other_endings": [], "bonding": "shortest distance across 2.80 Å (Se–Cd, the film's atom first); contacts within 1.17 times their covalent radii and 0.7 Å of both atoms' shortest: Se–Cd 1.6 per nm² at 2.80–2.87 Å", "structure": {"cell_A": [[0.0, 10.056, 0.0], [-12.557, 0.0, 0.0], [0.0, 0.0, 60.48]], "symbols": "Cd S S Cu Cu S Ge S S Ge S Cu Cu S S Cd Cd S S Cu Cu S Ge S S Ge S Cu Cu S S Cd Cd S S Cu Cu S Ge S S Ge S Cu Cu S S Cd Cd S S Cu Cu S Ge S S Ge S Cu Cu S S Cd Cd S S Cu Cu S Ge S S Ge S Cu Cu S S Cd Cd S S Cu Cu S Ge S S Ge S Cu Cu S S Cd Cd S S Cu Cu S Ge S S Ge S Cu Cu S S Cd Cd S S Cu Cu S Ge S S Ge S Cu Cu S S Cd Cd S S Cu Cu S Ge S S Ge S Cu Cu S S Cd Cd S S Cu Cu S Ge S S Ge S Cu Cu S S Cd Se Se Se Se Se Se Se Se Se Se Se Se Se Se Se Se Se Se Se Se Se Se Se Se Se Se Se Se Se Se Se Se Se Se Se Se Se Se Se Se Se Se Se Se Se Se Se Se Se Se Se Se Se Se Se Se Se Se Se Se Se Se Se Se Se Se Se Se Se Se Se Se Se Se Se Se Se Se Se Se Se Se Se Se Se Se Se Se Se Se Se Se Se Se Se Se Se Se Se Se Se Se Se Se Se Se Se Se", "substrate_atoms": 160, "positions_from_the_learned_potential_A": [[-6.52, 6.88, 7.33], [-2.6, 6.53, 6.69], [-5.34, 9.05, 7.19], [-3.25, 8.42, 7.67], [-6.56, 3.12, 8.54], [-2.35, 3.09, 7.85], [-3.09, 5.1, 8.35], [-5.36, 5.0, 8.47], [-2.15, 9.8, 9.0], [-6.19, 9.66, 9.15], [-5.3, 1.6, 9.53], [-3.0, 1.81, 9.59], [-6.26, 6.04, 10.31], [-2.27, 5.83, 10.33], [-5.64, 8.2, 10.78], [-3.09, 8.2, 10.77], [-6.24, 2.45, 11.73], [-2.49, 2.43, 11.72], [-5.39, 4.8, 12.08], [-3.12, 4.6, 12.09], [-6.26, 8.99, 12.84], [-2.25, 9.02, 13.04], [-3.08, 1.02, 13.35], [-5.32, 0.9, 13.49], [-2.18, 5.56, 13.93], [-6.22, 5.44, 14.06], [-5.39, 7.5, 14.37], [-3.12, 7.53, 14.58], [-6.26, 1.86, 15.33], [-2.25, 1.66, 15.33], [-5.63, 4.04, 15.71], [-3.09, 4.03, 15.73], [-6.23, 8.27, 16.65], [-2.49, 8.26, 16.66], [-5.39, 0.59, 17.04], [-3.12, 0.38, 17.05], [-6.26, 4.77, 17.8], [-2.25, 4.8, 18.0], [-3.08, 6.86, 18.31], [-5.32, 6.75, 18.45], [-2.18, 1.34, 18.89], [-6.22, 1.23, 19.02], [-5.39, 3.29, 19.33], [-3.12, 3.32, 19.54], [-6.26, 7.71, 20.29], [-2.25, 7.5, 20.29], [-5.63, 9.88, 20.67], [-3.09, 9.87, 20.69], [-6.23, 4.06, 21.61], [-2.49, 4.05, 21.62], [-5.39, 6.43, 22.01], [-3.12, 6.22, 22.01], [-6.26, 0.56, 22.76], [-2.25, 0.59, 22.97], [-3.08, 2.65, 23.28], [-5.32, 2.53, 23.41], [-2.18, 7.19, 23.85], [-6.22, 7.07, 23.98], [-5.39, 9.13, 24.29], [-3.12, 9.16, 24.5], [-6.26, 3.49, 25.25], [-2.25, 3.28, 25.26], [-5.61, 5.64, 25.61], [-3.07, 5.65, 25.65], [-6.22, 9.93, 26.58], [-2.48, 9.93, 26.54], [-5.39, 2.24, 26.95], [-3.12, 2.03, 26.98], [-6.12, 6.19, 27.77], [-2.17, 6.48, 27.88], [-3.05, 8.52, 28.18], [-5.28, 8.26, 28.27], [-2.19, 3.01, 28.82], [-6.17, 2.89, 28.96], [-5.46, 4.9, 29.51], [-3.36, 4.91, 28.87], [-6.39, 9.46, 29.74], [-2.19, 9.18, 30.1], [-5.56, 1.33, 30.44], [-3.06, 1.43, 30.63], [-0.24, 6.88, 7.33], [-8.88, 6.53, 6.69], [-11.62, 9.05, 7.19], [-9.52, 8.42, 7.67], [-0.28, 3.12, 8.54], [-8.63, 3.09, 7.85], [-9.37, 5.1, 8.35], [-11.63, 5.0, 8.47], [-8.43, 9.8, 9.0], [-12.47, 9.66, 9.15], [-11.58, 1.6, 9.53], [-9.27, 1.81, 9.59], [-12.54, 6.04, 10.31], [-8.54, 5.83, 10.33], [-11.91, 8.2, 10.78], [-9.37, 8.2, 10.77], [-12.52, 2.45, 11.73], [-8.76, 2.43, 11.72], [-11.66, 4.8, 12.08], [-9.4, 4.6, 12.09], [-12.53, 8.99, 12.84], [-8.52, 9.02, 13.04], [-9.35, 1.02, 13.35], [-11.59, 0.9, 13.49], [-8.46, 5.56, 13.93], [-12.49, 5.44, 14.06], [-11.66, 7.5, 14.37], [-9.4, 7.53, 14.58], [-12.53, 1.86, 15.33], [-8.52, 1.66, 15.33], [-11.91, 4.04, 15.71], [-9.37, 4.03, 15.73], [-12.51, 8.27, 16.65], [-8.77, 8.26, 16.66], [-11.66, 0.59, 17.04], [-9.4, 0.38, 17.05], [-12.53, 4.77, 17.8], [-8.52, 4.8, 18.0], [-9.35, 6.86, 18.31], [-11.59, 6.75, 18.45], [-8.46, 1.34, 18.89], [-12.49, 1.23, 19.02], [-11.66, 3.29, 19.33], [-9.4, 3.32, 19.54], [-12.53, 7.71, 20.29], [-8.52, 7.5, 20.29], [-11.91, 9.88, 20.67], [-9.37, 9.87, 20.69], [-12.51, 4.06, 21.61], [-8.77, 4.05, 21.62], [-11.66, 6.43, 22.01], [-9.4, 6.22, 22.01], [-12.53, 0.56, 22.76], [-8.52, 0.59, 22.97], [-9.35, 2.65, 23.28], [-11.59, 2.53, 23.41], [-8.46, 7.19, 23.85], [-12.49, 7.07, 23.98], [-11.66, 9.13, 24.29], [-9.4, 9.16, 24.5], [-12.53, 3.49, 25.25], [-8.52, 3.28, 25.26], [-11.89, 5.65, 25.62], [-9.35, 5.66, 25.66], [-12.49, 9.95, 26.58], [-8.77, 9.93, 26.57], [-11.66, 2.26, 26.97], [-9.38, 2.05, 27.02], [-12.42, 6.24, 27.75], [-8.43, 6.48, 27.89], [-9.34, 8.52, 28.23], [-11.57, 8.3, 28.31], [-8.45, 2.95, 28.91], [-12.48, 2.97, 28.96], [-11.71, 4.96, 29.46], [-9.6, 4.86, 28.86], [-0.08, 9.66, 29.64], [-8.54, 9.15, 30.2], [-12.01, 1.5, 30.56], [-9.48, 1.41, 30.65], [-11.9, 6.47, 53.79], [-0.76, 4.77, 53.0], [-11.89, 3.09, 52.08], [-1.43, 6.33, 49.87], [-11.23, 4.63, 49.02], [-1.43, 2.94, 48.15], [-11.9, 6.32, 46.07], [-0.76, 4.63, 45.2], [-11.9, 2.94, 44.34], [-1.44, 6.32, 42.25], [-11.23, 4.63, 41.38], [-1.43, 2.94, 40.52], [-11.9, 6.32, 38.44], [-0.8, 4.63, 37.59], [-11.96, 2.93, 36.72], [-1.55, 5.97, 34.34], [-11.28, 4.27, 33.38], [-1.74, 2.71, 32.68], [-11.9, 1.44, 53.79], [-0.76, 9.79, 53.0], [-11.89, 8.12, 52.08], [-1.43, 1.3, 49.87], [-11.23, 9.66, 49.02], [-1.43, 7.97, 48.15], [-11.9, 1.29, 46.07], [-0.76, 9.66, 45.2], [-11.9, 7.97, 44.34], [-1.44, 1.29, 42.25], [-11.23, 9.66, 41.38], [-1.43, 7.97, 40.52], [-11.9, 1.29, 38.44], [-0.82, 9.67, 37.57], [-11.98, 7.96, 36.72], [-1.51, 1.02, 34.39], [-11.24, 9.34, 33.36], [-1.67, 7.61, 32.65], [-7.72, 6.47, 53.79], [-9.13, 4.77, 53.0], [-7.71, 3.09, 52.08], [-9.8, 6.33, 49.87], [-7.04, 4.63, 49.02], [-9.8, 2.94, 48.15], [-7.72, 6.32, 46.07], [-9.14, 4.63, 45.2], [-7.71, 2.94, 44.34], [-9.81, 6.32, 42.25], [-7.04, 4.63, 41.38], [-9.8, 2.94, 40.52], [-7.72, 6.32, 38.44], [-9.19, 4.62, 37.63], [-7.79, 2.93, 36.73], [-10.22, 6.01, 34.52], [-7.04, 4.97, 33.91], [-9.44, 2.7, 33.14], [-7.72, 1.44, 53.79], [-9.13, 9.79, 53.0], [-7.71, 8.12, 52.08], [-9.8, 1.3, 49.87], [-7.04, 9.66, 49.02], [-9.8, 7.97, 48.15], [-7.72, 1.29, 46.07], [-9.14, 9.66, 45.2], [-7.71, 7.97, 44.34], [-9.81, 1.29, 42.25], [-7.04, 9.66, 41.38], [-9.8, 7.97, 40.52], [-7.72, 1.29, 38.44], [-9.18, 9.64, 37.62], [-7.79, 7.94, 36.71], [-9.98, 0.88, 34.59], [-7.11, 9.74, 33.49], [-9.78, 7.59, 32.79], [-3.53, 6.47, 53.79], [-4.95, 4.77, 53.0], [-3.52, 3.09, 52.08], [-5.61, 6.33, 49.87], [-2.86, 4.63, 49.02], [-5.62, 2.94, 48.15], [-3.53, 6.32, 46.07], [-4.95, 4.63, 45.2], [-3.53, 2.94, 44.34], [-5.62, 6.32, 42.25], [-2.86, 4.63, 41.38], [-5.62, 2.94, 40.52], [-3.53, 6.32, 38.44], [-4.96, 4.65, 37.49], [-3.52, 2.93, 36.71], [-5.39, 6.59, 34.18], [-3.19, 4.45, 33.48], [-6.05, 3.21, 32.64], [-3.53, 1.44, 53.79], [-4.95, 9.79, 53.0], [-3.52, 8.12, 52.08], [-5.61, 1.3, 49.87], [-2.86, 9.66, 49.02], [-5.62, 7.97, 48.15], [-3.53, 1.29, 46.07], [-4.95, 9.66, 45.2], [-3.53, 7.97, 44.34], [-5.62, 1.29, 42.25], [-2.86, 9.66, 41.38], [-5.62, 7.97, 40.52], [-3.53, 1.29, 38.44], [-4.94, 9.66, 37.5], [-3.46, 7.97, 36.75], [-5.7, 1.43, 34.22], [-2.95, 9.39, 33.56], [-5.79, 8.14, 32.36]], "relaxed_positions_A": [[-6.52, 6.88, 7.33], [-2.6, 6.53, 6.69], [-5.34, 9.05, 7.19], [-3.25, 8.42, 7.67], [-6.56, 3.12, 8.54], [-2.35, 3.09, 7.85], [-3.09, 5.1, 8.35], [-5.36, 5.0, 8.47], [-2.15, 9.8, 9.0], [-6.19, 9.66, 9.15], [-5.3, 1.6, 9.53], [-3.0, 1.81, 9.59], [-6.26, 6.04, 10.31], [-2.27, 5.83, 10.33], [-5.64, 8.2, 10.78], [-3.09, 8.2, 10.77], [-6.24, 2.45, 11.73], [-2.49, 2.43, 11.72], [-5.39, 4.8, 12.08], [-3.12, 4.6, 12.09], [-6.26, 8.99, 12.84], [-2.25, 9.02, 13.04], [-3.08, 1.02, 13.35], [-5.32, 0.9, 13.49], [-2.18, 5.56, 13.93], [-6.22, 5.44, 14.06], [-5.39, 7.5, 14.37], [-3.12, 7.53, 14.58], [-6.26, 1.86, 15.33], [-2.25, 1.66, 15.33], [-5.63, 4.04, 15.71], [-3.09, 4.03, 15.73], [-6.23, 8.27, 16.65], [-2.49, 8.26, 16.66], [-5.39, 0.59, 17.04], [-3.12, 0.38, 17.05], [-6.26, 4.77, 17.8], [-2.25, 4.8, 18.0], [-3.08, 6.86, 18.31], [-5.32, 6.75, 18.45], [-2.18, 1.34, 18.89], [-6.22, 1.23, 19.02], [-5.39, 3.29, 19.33], [-3.12, 3.32, 19.54], [-6.26, 7.71, 20.29], [-2.25, 7.5, 20.29], [-5.63, 9.88, 20.67], [-3.09, 9.87, 20.69], [-6.23, 4.06, 21.61], [-2.49, 4.05, 21.62], [-5.39, 6.43, 22.01], [-3.12, 6.22, 22.01], [-6.26, 0.56, 22.76], [-2.25, 0.59, 22.97], [-3.08, 2.65, 23.28], [-5.32, 2.53, 23.41], [-2.18, 7.19, 23.85], [-6.22, 7.07, 23.98], [-5.39, 9.13, 24.29], [-3.12, 9.16, 24.5], [-6.26, 3.49, 25.25], [-2.25, 3.28, 25.26], [-5.62, 5.65, 25.63], [-3.08, 5.65, 25.64], [-6.24, 9.91, 26.57], [-2.5, 9.93, 26.54], [-5.4, 2.22, 26.96], [-3.13, 2.05, 26.98], [-6.15, 6.21, 27.79], [-2.19, 6.47, 27.88], [-3.06, 8.52, 28.18], [-5.3, 8.27, 28.3], [-2.18, 3.01, 28.82], [-6.17, 2.88, 28.96], [-5.46, 4.89, 29.51], [-3.37, 4.89, 28.87], [-6.4, 9.48, 29.78], [-2.2, 9.18, 30.11], [-5.54, 1.34, 30.49], [-3.05, 1.43, 30.58], [-0.24, 6.88, 7.33], [-8.88, 6.53, 6.69], [-11.62, 9.05, 7.19], [-9.52, 8.42, 7.67], [-0.28, 3.12, 8.54], [-8.63, 3.09, 7.85], [-9.37, 5.1, 8.35], [-11.63, 5.0, 8.47], [-8.43, 9.8, 9.0], [-12.47, 9.66, 9.15], [-11.58, 1.6, 9.53], [-9.27, 1.81, 9.59], [-12.54, 6.04, 10.31], [-8.54, 5.83, 10.33], [-11.91, 8.2, 10.78], [-9.37, 8.2, 10.77], [-12.52, 2.45, 11.73], [-8.76, 2.43, 11.72], [-11.66, 4.8, 12.08], [-9.4, 4.6, 12.09], [-12.53, 8.99, 12.84], [-8.52, 9.02, 13.04], [-9.35, 1.02, 13.35], [-11.59, 0.9, 13.49], [-8.46, 5.56, 13.93], [-12.49, 5.44, 14.06], [-11.66, 7.5, 14.37], [-9.4, 7.53, 14.58], [-12.53, 1.86, 15.33], [-8.52, 1.66, 15.33], [-11.91, 4.04, 15.71], [-9.37, 4.03, 15.73], [-12.51, 8.27, 16.65], [-8.77, 8.26, 16.66], [-11.66, 0.59, 17.04], [-9.4, 0.38, 17.05], [-12.53, 4.77, 17.8], [-8.52, 4.8, 18.0], [-9.35, 6.86, 18.31], [-11.59, 6.75, 18.45], [-8.46, 1.34, 18.89], [-12.49, 1.23, 19.02], [-11.66, 3.29, 19.33], [-9.4, 3.32, 19.54], [-12.53, 7.71, 20.29], [-8.52, 7.5, 20.29], [-11.91, 9.88, 20.67], [-9.37, 9.87, 20.69], [-12.51, 4.06, 21.61], [-8.77, 4.05, 21.62], [-11.66, 6.43, 22.01], [-9.4, 6.22, 22.01], [-12.53, 0.56, 22.76], [-8.52, 0.59, 22.97], [-9.35, 2.65, 23.28], [-11.59, 2.53, 23.41], [-8.46, 7.19, 23.85], [-12.49, 7.07, 23.98], [-11.66, 9.13, 24.29], [-9.4, 9.16, 24.5], [-12.53, 3.49, 25.25], [-8.52, 3.28, 25.26], [-11.9, 5.66, 25.63], [-9.36, 5.66, 25.65], [-12.5, 9.92, 26.57], [-8.78, 9.92, 26.58], [-11.66, 2.24, 26.97], [-9.38, 2.06, 27.02], [-12.45, 6.27, 27.76], [-8.45, 6.47, 27.91], [-9.34, 8.51, 28.23], [-11.57, 8.31, 28.33], [-8.44, 2.94, 28.91], [-12.48, 2.96, 28.94], [-11.72, 4.95, 29.45], [-9.6, 4.84, 28.87], [-0.07, 9.66, 29.67], [-8.54, 9.15, 30.22], [-12.01, 1.51, 30.59], [-9.51, 1.38, 30.58], [-11.9, 6.45, 53.7], [-0.76, 4.75, 52.91], [-11.89, 3.07, 51.98], [-1.42, 6.31, 49.78], [-11.22, 4.61, 48.92], [-1.43, 2.93, 48.06], [-11.9, 6.3, 45.98], [-0.76, 4.61, 45.11], [-11.89, 2.93, 44.24], [-1.43, 6.3, 42.16], [-11.22, 4.61, 41.29], [-1.43, 2.93, 40.42], [-11.9, 6.3, 38.34], [-0.82, 4.6, 37.53], [-11.96, 2.91, 36.62], [-1.57, 6.01, 34.43], [-11.3, 4.3, 33.39], [-1.74, 2.74, 32.68], [-11.9, 1.42, 53.7], [-0.76, 9.78, 52.91], [-11.89, 8.1, 51.98], [-1.42, 1.28, 49.78], [-11.22, 9.64, 48.92], [-1.43, 7.95, 48.06], [-11.9, 1.27, 45.98], [-0.76, 9.64, 45.11], [-11.89, 7.95, 44.24], [-1.43, 1.27, 42.16], [-11.22, 9.64, 41.29], [-1.43, 7.95, 40.42], [-11.9, 1.27, 38.34], [-0.83, 9.65, 37.5], [-11.99, 7.93, 36.61], [-1.51, 1.06, 34.39], [-11.26, 9.38, 33.39], [-1.66, 7.63, 32.71], [-7.71, 6.45, 53.7], [-9.13, 4.75, 52.91], [-7.7, 3.07, 51.98], [-9.79, 6.31, 49.78], [-7.04, 4.61, 48.92], [-9.8, 2.93, 48.06], [-7.71, 6.3, 45.98], [-9.13, 4.61, 45.11], [-7.71, 2.93, 44.24], [-9.8, 6.3, 42.16], [-7.04, 4.61, 41.29], [-9.8, 2.93, 40.42], [-7.71, 6.3, 38.34], [-9.19, 4.6, 37.56], [-7.77, 2.92, 36.63], [-10.22, 6.01, 34.56], [-7.07, 4.94, 33.95], [-9.46, 2.74, 33.11], [-7.71, 1.42, 53.7], [-9.13, 9.78, 52.91], [-7.7, 8.1, 51.98], [-9.79, 1.28, 49.78], [-7.04, 9.64, 48.92], [-9.8, 7.95, 48.06], [-7.71, 1.27, 45.98], [-9.13, 9.64, 45.11], [-7.71, 7.95, 44.24], [-9.8, 1.27, 42.16], [-7.04, 9.64, 41.29], [-9.8, 7.95, 40.42], [-7.71, 1.27, 38.34], [-9.2, 9.62, 37.55], [-7.79, 7.93, 36.62], [-9.99, 0.95, 34.59], [-7.14, 9.72, 33.54], [-9.78, 7.62, 32.84], [-3.53, 6.45, 53.7], [-4.94, 4.75, 52.91], [-3.52, 3.07, 51.98], [-5.61, 6.31, 49.78], [-2.85, 4.61, 48.92], [-5.61, 2.93, 48.06], [-3.53, 6.3, 45.98], [-4.94, 4.61, 45.11], [-3.52, 2.93, 44.24], [-5.62, 6.3, 42.16], [-2.85, 4.61, 41.29], [-5.61, 2.93, 40.42], [-3.53, 6.3, 38.34], [-4.97, 4.63, 37.42], [-3.52, 2.92, 36.62], [-5.43, 6.59, 34.26], [-3.18, 4.47, 33.54], [-6.07, 3.19, 32.67], [-3.53, 1.42, 53.7], [-4.94, 9.78, 52.91], [-3.52, 8.1, 51.98], [-5.61, 1.28, 49.78], [-2.85, 9.64, 48.92], [-5.61, 7.95, 48.06], [-3.53, 1.27, 45.98], [-4.94, 9.64, 45.11], [-3.52, 7.95, 44.24], [-5.62, 1.27, 42.16], [-2.85, 9.64, 41.29], [-5.61, 7.95, 40.42], [-3.53, 1.27, 38.34], [-4.95, 9.64, 37.42], [-3.45, 7.95, 36.65], [-5.7, 1.4, 34.25], [-2.98, 9.43, 33.59], [-5.8, 8.09, 32.43]], "largest_force_eV_per_A": 0.018}, "run_times": ["structure search with the learned potential PET-MAD and D3 (268 atoms): 496 s on 16 vCPUs (AMD EPYC).", "r²SCAN+rVV10 potentials and edges of a bulk crystal in our DFT code, 2 runs (3 to 16 atoms): 12 to 14 s each on 16 vCPUs (AMD EPYC, Intel Xeon).", "HSE06 band edges of a bulk crystal in our DFT code, 2 runs (3 to 16 atoms): 12 to 14 s each on 16 vCPUs (AMD EPYC).", "r²SCAN+rVV10 relaxation of a slab in our DFT code, 3 runs (108 to 268 atoms): 123 to 1,564 s each on 16 vCPUs (AMD EPYC, Intel Xeon).", "r²SCAN+rVV10 single point of a slab in our DFT code, 3 runs (108 to 268 atoms): 83 to 753 s each on 16 vCPUs (AMD EPYC, Intel Xeon)."]}